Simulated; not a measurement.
{"formula": "V15Rh", "space_group": "Pm-3m", "property": "Bader charges", "method": {"name": "r²SCAN, with Bader's analysis of the density", "program": "our DFT code", "known_error": "In our tests on over 100 crystals, our DFT code's and VASP's mean charges of an element differed by 0.01 e in the median, and by about 0.3 e at most, in perchlorates, where our DFT code's match a calculation with all the electrons."}, "notes": ["Sites are numbered by element in the order of the structure's list, and are given only where an element's atoms differ by 0.05 e or more.", "A Bader charge is not an oxidation state: in a salt it's usually smaller, and in an alloy it also counts how the atoms share the space.", "Our own script averages the atoms' charges, and gives any maximum of the density on a bond between two like atoms of a non-metal or metalloid to those atoms.", "Electrons between the atoms, as in an electride, count as an atom's unless the density has a maximum there.", "The remaining notes are on the crystal's structure and ground state.", "r²SCAN can give a metal moments that are too large, or that the real one lacks, and can choose the wrong order."], "caution": "The crystal's structure or ground state is in some doubt; see the notes after the results.", "structure": {"cell": {"a": 5.965}, "sites": [["V", "1a", 0, 0, 0], ["V", "3c", 0, 0.5, 0.5], ["V", "3d", 0.5, 0, 0], ["V", "8g", 0.2481, 0.2481, 0.2481], ["Rh", "1b", 0.5, 0.5, 0.5]], "relaxed_in": "r²SCAN", "starting_structure": "a guess, made by putting other elements into another crystal's structure, and relaxing or resizing it with learned potentials"}, "values": {"mean_charges_e": {"V": 0.12, "Rh": -1.84}, "charges_of_unlike_sites_e": {"V1": -0.02, "V2": 0.16, "V3": 0.03, "V4": 0.16}, "mean_basin_volumes_Å3": {"V": 12.8, "Rh": 20.1}}, "ground_state": {"method": "r²SCAN", "program": "our DFT code", "energy_above_hull_meV_per_atom": 0, "magnetic_order": "ferromagnetic", "kind_of_order_is_decided_in_this_method": false}, "notes_on_the_results": {"notes": ["The remaining notes are on the crystal's structure and ground state.", "The magnetic order is undecided, since the lowest states are too close to rank with confidence."]}, "run_times": {"this_property": ["Our DFT code, r²SCAN single point with Bader charges (16 atoms, 1,024 k-points, spin-polarised): 33 s on 16 vCPUs (AMD EPYC)."]}}